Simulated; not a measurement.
{"reaction": "IrCl3 + Si2H6 → Ir(SiH3)Cl2 + SiH3Cl", "what": "Silylation in the gas: Cl on Ir changes places with SiH3 on the Si of Si2H6.", "about": "One reaction of two uncharged molecules in the gas. The first is a precursor for atomic layer or chemical vapour deposition, a fragment of one or the product of its earlier exchanges, and the other a co-reactant, etchant, by-product or radical that it may meet. Such reactions run where doses overlap, and are only analogues of those on a surface. The reaction was listed by rule, so the same pair may react faster in another way, and its molecules may never have been made. Each is taken as a monomer, though some, such as BH3 and many of Al's, dimerise. Formulas show which atoms are joined, and no multiple bonds.", "method": {"program": "PySCF 2.15.1, in Gaussian basis sets with density fitting. Elements beyond Kr have scalar-relativistic core potentials, and lighter ones no relativity.", "search": "The learned potential OrbMol-v2 searched each molecule's shapes, conformers and spins. It sought the path from random guesses with the bonds half made, and by drawing the free molecules together, and followed each saddle down on both sides. Isomers of one complex are taken to interconvert freely.", "structures": "The lowest few forms of each molecule and the lowest path's saddles were relaxed in ωB97X-D3(BJ), in def2-TZVP with def2-SVP on C and H. So were that path's intermediates, and the reactants' complex and the deepest one where the potential binds them by over 34 kJ/mol, in one whole spin. That functional also gave the harmonic vibrations (by finite differences), the dipoles, the Mayer bond orders and the Hirshfeld charges, whose free atoms are spherical, spin-restricted Hartree–Fock ones.", "energies": "Single points on those structures in def2-TZVPD, with no counterpoise correction. ωB97M-V is the main method, and each molecule has the spin that is lowest in it. Open shells are unrestricted, and so is a singlet saddle, pair's complex or molecule with a partly filled d shell, where ωB97X-D3(BJ) finds that lower. Those states were tested for stability only in that functional, from which the others start. The d⁰ molecules of Cr, Ru and Os were tested too, unless a doubt says otherwise, but are taken as open shells only where all four functionals prefer that by 8 kJ/mol or more, since exact exchange favours it. Other singlet molecules are restricted and untested. r²SCAN has no exact exchange, and usually puts barriers too low. Spin–orbit coupling is left out, but for the levels of free O, OH and halogen atoms, which are from separate first-order PBE0 runs in our DFT code.", "CCSD(T)": "On restricted Hartree–Fock orbitals with a frozen core, in def2-TZVPP, plus MP2's change on going to def2-QZVPP. It isn't extrapolated to a complete basis. Transition metals' outer s and p shells, and the d shells of Ga to Br and In to I, are correlated in these valence bases with no counterpoise correction, which overbinds their saddles and complexes (by up to 26 kJ/mol, or 39%, in a few tests in MP2).", "thermal_terms": "Ideal gases at 1 bar, of rigid rotors with unscaled harmonic vibrations, each in one conformer. The entropy of modes under about 100 cm⁻¹ is damped by Grimme's formula. All the methods share these terms.", "rates": "Transition-state theory from the free reactants over each saddle, with Eckart's tunnelling. That is in series with their meeting, as hard spheres 5 Å across, and with the products' parting, by detailed balance with such a meeting (or for a single product, with its falling apart at kT/h). They're forward rates, in the limit of high pressure, with any complex in a steady state. An error of 10 kJ/mol changes one eightfold at 300 °C. The shared entropies' error can be tenfold too, and isn't in the spread."}, "known_errors": ["Against measurements on small molecules, ωB97M-V missed three of our five marks. Its reaction enthalpies are off by 7 kJ/mol on average (8%) in 27 cases with no transition metal, which passed, and by 20 (24%) in 14 with one, which missed. Its 16 rates of abstraction are off threefold on average, which passed. Its 12 other rates are off twentyfold, and their changes between like cases by 106%, which missed. The worst are its only two of transition metals: Ti(NMe2)4 with NH3 is ten million times too slow, for no known reason, and Fe(CO)4 with H2, which changes spin, 20,000 times too fast. Its 20 activation energies are off by 7 kJ/mol (42%), which missed. In that order CCSD(T), which lacks that Ti case, is off by 6%, 16%, elevenfold, eightfold and 21%. Four more cases have no calculated rate. Nearly all the rates are of silanes and germanes, and none is of Mo, W, Ru, Rh or Ir, nor of an exchange between centres, a silylation, an addition to an oxo or a transfer of O.", "In 47 random cases with a rate, most of them small, a separate search from other random starts gave one over ten times higher in 1 (2%), by 300,000 times, and over ten times lower in 2.", "DFT refines only the potential's lowest saddle for a stage, unless that fails. "], "molecules": {"IrCl3": {"spin": "triplet", "other_spins_over_it_kJ_mol": {"singlet": {"ωB97M-V": 14.1, "PW6B95-D3(BJ)": 18.3, "PBE0-D3(BJ)": 24.4, "r²SCAN-D4": 32.8}}, "reacting_bonds": ["Ir–Cl 2.18 Å, order 1.14"], "charges_e": ["Ir +0.28"], "dipole_D": 1.08, "symmetry_number": 2}, "Si2H6": {"spin": "singlet", "reacting_bonds": ["Si–Si 2.33 Å, order 0.95"], "charges_e": ["Si +0.20"], "dipole_D": 0.0, "symmetry_number": 6}, "Ir(SiH3)Cl2": {"spin": "triplet", "other_spins_over_it_kJ_mol": {"singlet, as one determinant that mixes spins (⟨S²⟩ is 0.87 in ωB97M-V), so the pure spin's gap can be twice this": {"ωB97M-V": 23.1, "PBE0-D3(BJ)": 21.8, "r²SCAN-D4": 24.1}}, "reacting_bonds": ["Ir–Si 2.34 Å, order 1.03"], "charges_e": ["Ir +0.16"], "dipole_D": 0.5, "symmetry_number": 1}, "SiH3Cl": {"spin": "singlet", "reacting_bonds": ["Si–Cl 2.05 Å, order 1.13"], "charges_e": ["Si +0.34"], "dipole_D": 1.34, "symmetry_number": 3}}, "reaction_enthalpy_at_298_K_kJ_mol": {"ωB97M-V": -186.9, "PW6B95-D3(BJ)": -173.5, "PBE0-D3(BJ)": -167.8, "r²SCAN-D4": -166.1, "CCSD(T)": -176.6, "range": "20.8 kJ/mol, 12% of their mean size", "signs": "agree"}, "of_which_zero_point_kJ_mol": 4.2, "reaction_entropy_at_298_K_J_mol_K": 4.5, "ωB97M-V_reaction_free_energy_at_1_bar_kJ_mol": {"100 °C": -188.4, "200 °C": -188.5, "300 °C": -188.4, "400 °C": -188.3}, "paths": [{"whole_spin": "triplet", "tries": 240, "path": "The lowest found. A lower one may exist.", "stages": [{"saddle_between": "the reactants' complex and the products' complex, by descents in DFT", "imaginary_mode_cm-1": "232i", "enthalpy_over_the_free_reactants_at_298_K_kJ_mol": {"ωB97M-V": -50.7, "PW6B95-D3(BJ)": -53.6, "PBE0-D3(BJ)": -60.9, "r²SCAN-D4": -58.0, "CCSD(T)": -44.7, "range": "16.2 kJ/mol, 30% of their mean size", "signs": "agree"}, "of_which_zero_point_kJ_mol": 5.2, "entropy_at_298_K_J_mol_K": -172.7, "parting": ["Ir–Cl 2.40 Å, order 0.48", "Si–Si 2.67 Å, order 0.53"], "forming": ["Ir–Si 2.28 Å, order 0.88", "Si–Cl 2.26 Å, order 0.74"], "other_bonds_between_the_two": ["Ir–H 1.65 Å, order 0.54"], "charge_on_the_first_reactants_atoms_e": -0.22, "spin_on_them": 1.34, "structure_Å": "Ir 0.00 0.00 0.00; Cl 1.46 1.74 0.33; Cl -1.76 1.25 0.45; Cl 1.89 -1.39 -0.50; Si -0.67 -1.94 1.00; H -1.05 -1.14 -0.57; H -1.71 -1.85 2.05; H -0.74 -3.26 0.34; Si 1.92 -2.07 1.66; H 1.21 -3.22 2.32; H 1.97 -0.86 2.49; H 3.28 -2.62 1.44"}], "lowest_complexes_found": [{"what": "the products' complex", "enthalpy_over_the_free_reactants_at_298_K_kJ_mol": {"ωB97M-V": -204.5, "PW6B95-D3(BJ)": -191.9, "PBE0-D3(BJ)": -195.4, "r²SCAN-D4": -193.5, "range": "12.6 kJ/mol, 6% of their mean size", "signs": "agree"}, "entropy_at_298_K_J_mol_K": -149.1, "parting": ["Ir–Cl 2.82 Å, order 0.13", "Si–Si 4.53 Å, order 0.00"], "forming": ["Ir–Si 2.34 Å, order 1.01", "Si–Cl 2.06 Å, order 1.11"], "other_bonds_between_the_two": ["Ir–Si 2.63 Å, order 0.27", "Ir–H 1.83 Å, order 0.25"], "charge_on_the_first_reactants_atoms_e": -0.24, "spin_on_them": 1.78}, {"what": "the reactants' complex", "enthalpy_over_the_free_reactants_at_298_K_kJ_mol": {"ωB97M-V": -124.6, "PW6B95-D3(BJ)": -128.6, "PBE0-D3(BJ)": -138.5, "r²SCAN-D4": -141.7, "range": "17.1 kJ/mol, 13% of their mean size", "signs": "agree"}, "entropy_at_298_K_J_mol_K": -171.8, "parting": ["Ir–Cl 2.27 Å, order 0.87", "Si–Si 2.45 Å, order 0.72"], "forming": ["Ir–Si 2.31 Å, order 0.67", "Si–Cl 3.35 Å, order 0.06"], "other_bonds_between_the_two": ["Ir–H 1.72 Å, order 0.42", "Ir–Si 2.62 Å, order 0.41"], "charge_on_the_first_reactants_atoms_e": -0.31, "spin_on_them": 1.63}]}], "rates": {"°C": [100, 200, 300, 400], "log10_rate_constant_cm3_per_molecule_and_s": {"ωB97M-V": [-9.5, -9.9, -10.6, -11.1], "PW6B95-D3(BJ)": [-9.5, -9.7, -10.4, -10.9], "PBE0-D3(BJ)": [-9.5, -9.5, -9.8, -10.4], "r²SCAN-D4": [-9.5, -9.6, -10.0, -10.6], "CCSD(T)": [-9.7, -10.4, -11.1, -11.6], "range": [0.2, 0.9, 1.3, 1.2]}, "ωB97M-V_log10_chance_per_collision": [0.0, -0.5, -1.2, -1.8], "ωB97M-V_limited_at_300_°C_by": "a saddle", "ωB97M-V_tunnelling_factor_at_the_highest_saddle": [1.0, 1.0, 1.0, 1.0]}, "doubts": ["An open 5d shell has strong spin–orbit coupling, which is left out, and can move these energies by tens of kJ/mol.", "Some of these results are doubtful; see the notes after them."], "notes_on_the_results": {"doubts": ["CCSD(T) is unsure for Ir(SiH3)Cl2, whose T1 diagnostic is 0.064.", "Its highest saddle lies below the free reactants in electronic energy, where transition-state theory overstates the rate. No barrier was sought on the way into the complex before it."]}, "run_times": ["search over shapes, conformers and spins, with the learned potential OrbMol-v2, 4 runs (4 to 8 atoms): 12 to 23 s each on 4 vCPUs (AMD EPYC, Intel Xeon).", "ωB97X-D3(BJ) relaxations and vibrations, and single points in four functionals, in PySCF, 2 runs (4 to 7 atoms): 2,132 to 2,136 s each on 16 vCPUs (AMD EPYC).", "ωB97X-D3(BJ) relaxations and vibrations, and single points in four functionals, in PySCF, 2 runs (5 to 8 atoms): 37 to 60 s each on 4 vCPUs (AMD EPYC).", "search for a reaction's path, with the learned potential OrbMol-v2, 2 runs (12 atoms): 267 to 472 s each on 16 vCPUs (AMD EPYC).", "ωB97X-D3(BJ) saddle search and vibrations, and single points in four functionals, in PySCF (12 atoms): 5,210 s on 8 vCPUs (Intel Xeon).", "ωB97X-D3(BJ) relaxation of a complex, its vibrations, and single points in four functionals, in PySCF, 2 runs (12 atoms): 2,214 to 2,286 s each on 8 vCPUs (Intel Xeon).", "CCSD(T) in a triple-zeta basis, and MP2 in that and a quadruple-zeta one, in PySCF (12 atoms): 9,188 s on 32 vCPUs (AMD EPYC).", "CCSD(T) in a triple-zeta basis, and MP2 in that and a quadruple-zeta one, in PySCF (4 atoms): 628 s on 8 vCPUs (AMD EPYC).", "CCSD(T) in a triple-zeta basis, and MP2 in that and a quadruple-zeta one, in PySCF, 2 runs (5 to 8 atoms): 24 to 59 s each on 4 vCPUs (AMD EPYC).", "CCSD(T) in a triple-zeta basis, and MP2 in that and a quadruple-zeta one, in PySCF (7 atoms): 2,750 s on 16 vCPUs (Intel Xeon)."]}